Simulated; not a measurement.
{"formula": "CsCm2Br6", "space_group": "P-31m", "property": "effective masses", "method": {"name": "r²SCAN+rVV10 without spin–orbit coupling or phonons, as the bare bands' conductivity masses, averaged over each edge's carriers at 300 K", "program": "The DFT code and BoltzTraP2 26.3.1"}, "notes": ["A carrier's mass is the harmonic mean over directions.", "The distance to the next band is the least at one k-point, among the states within 0.1 eV of the edge.", "The masses are averaged over magnetic domains.", "The moments are held in their order, which a real crystal may have lost at 300 K. Another order, even of nearly the same energy, can halve or double a heavy mass.", "Values are capped at 50 mₑ. A heavier mass is only rough, and the interpolation's noise can make it far too light.", "In reality an actinide's 5f bands are much changed by spin–orbit coupling and by correlation, which are left out, so the figures for any edge that is made of them are only a rough guide.", "The remaining notes are on the crystal's structure and ground state.", "Nearly all the compounds of Cm from which the hull is built are copies of like elements' compounds, so a missing competing phase is likelier than usual.", "The ground state's two gaps alone don't show whether spin–orbit coupling has inverted the bands.", "With spin–orbit coupling a gap in r²SCAN+rVV10 is usually too narrow, unless the bands are inverted, so it needn't be nearer the real one than the gap without.", "r²SCAN+rVV10 can choose the wrong magnetic order, or give one to a crystal that really has none."], "caution": "Some of these results are doubtful; see the notes after them.", "values": {"electron_mass_mₑ": "over 50", "electron_masses_by_direction_mₑ": {"in the ab plane": "over 50", "along c": "over 50"}, "electron_density_of_states_mass_mₑ": 15, "effective_density_of_conduction_states_at_300_K_per_cm3": 1.4e+21, "distance_to_the_next_conduction_band_of_its_spin_eV": 0.05, "hole_mass_mₑ": "over 50", "hole_masses_by_direction_mₑ": {"in the ab plane": "over 50", "along c": "over 50"}, "hole_density_of_states_mass_mₑ": 21, "effective_density_of_valence_states_at_300_K_per_cm3": 2.3e+21, "distance_to_the_next_valence_band_of_its_spin_eV": "over 3"}, "structure": {"cell": {"a": 7.587, "c": 7.427}, "sites": [["Cs", "1a", 0, 0, 0], ["Cm", "2d", "1/3", "2/3", 0.5], ["Br", "6k", 0.3886, 0, 0.2672]], "relaxed_in": "r²SCAN+rVV10", "starting_structure": "a guess, made by putting other elements into a known structure and scaling its cell"}, "ground_state": {"method": "r²SCAN+rVV10", "program": "dft", "energy_above_hull_meV_per_atom": 94, "magnetic_order": "antiferromagnetic"}, "notes_on_the_results": {"notes": ["Spin–orbit coupling, which is left out, takes much of r²SCAN+rVV10's gap, so the real masses may be far from these, and even several times lighter.", "Electrons: 50 mₑ in the ab plane and 580 along c, with a harmonic mean of 73. Their density-of-states mass, with all bands and valleys, is 14.5 mₑ. At the edge's own wavevector, the next band of its spin lies 0.20 eV higher. Among the states within 0.1 eV of the edge, that vertical distance falls to about 0.05 eV.", "Holes: 2100 mₑ in the ab plane and 7300 along c, with a harmonic mean of 2800. Their density-of-states mass, with all bands and valleys, is 20.6 mₑ. At the edge's own wavevector, the next band of its spin lies 3.13 eV lower. Among the states within 0.1 eV of the edge, that vertical distance falls to about 3.11 eV.", "The gap of these bands, 0.30 eV, is well under HSE06's, 0.69, so their edges may be other states than the real ones, or have other shapes.", "The magnetic cell is twice as large as the crystal's primitive cell. That folds the bands, so the next band can be the same one, brought from another wavevector.", "The remaining notes are on the crystal's structure and ground state.", "In its magnetic order, a distortion strains the crystal by up to 1.3% and shifts atoms by up to 0.06 Å, which is averaged out in the structure that is given.", "In r²SCAN+rVV10, a gap as narrow as this crystal's is often half the real one, or less."], "on_the_method": {"known_error": "We have no test on magnets or on bands as narrow as its electrons' and holes', whose masses depend strongly on the functional, and whose real carriers often hop as small polarons."}}, "run_times": {"this_property": ["r²SCAN+rVV10 single point with band energies, 6 runs (18 atoms, 72 k-points, spin-polarised): from 81 s (bands at 30 k-points) to 8.2 min (bands at 26 k-points) on 16 vCPUs, summing to 22 min.", "BoltzTraP2, band interpolation and Boltzmann transport (18 atoms, 24 bands, 120 irreducible k-points): 7 s on 4 vCPUs (AMD EPYC).", "Together these used 5.9 vCPU-hours."]}}